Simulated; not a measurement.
{"material": "Fm-3m Cu(100) on Fm-3m MnS(100)", "family": "metals on semiconductors and insulators", "design": {"substrate": "MnS", "film": "Cu", "fit": 1}, "method": "One abrupt interface between two stoichiometric slabs in vacuum, at 0 K, with the film strained to the substrate. Indices are on the axes of each space group's standard setting. Each crystal was relaxed beforehand in r²SCAN+rVV10 in VASP. The learned potential PET-MAD ranked its faces and endings, and with D3 chose the arrangement, and but for magnetic metals and some other magnets set the film's thinning and inner displacements and each slab's far face, which DFT holds as they are. r²SCAN+rVV10 in our DFT code (PAW, 480 eV, dipole correction) relaxed up to 6 Å on each side of the interface, and the same atoms of each slab alone, for up to three pairs of endings. The values are those of the pair with the highest work of separation less the cost of its two cuts, which is the potential's less what the bare slabs gain in DFT. Band edges are those of the unstrained bulk crystals in HSE06, plus any spin–orbit shift from r²SCAN in VASP, lined up by the atoms' potentials in each slab's middle, and followed to the interface along any field there.", "check_against_measurements": {"summary": "The barriers were compared with published measurements on 249 pairs, whatever face was measured and with a pair's two barriers related by its measured gap, and were 0.45 eV off for electrons and 0.53 for holes (root mean square), with the largest misses on wide gaps. Their differences between two substrates under one metal beat predicting none, though for electrons only narrowly without the gaps of over 5 eV, but those between two metals on one substrate didn't: they were 0.44 eV off against 0.38, though 70% of those measured at 0.2 eV or more had the right sign. The works were compared with those of 62 pairs, mostly from liquid drops on ceramics or glass and then raised by 28% (the median by which the solid metals' calculated surface energies exceed their liquids' measured surface tensions), and were 0.76 J/m² too high on average, most of all on nitrides, SiC and diamond, and their differences were worse than predicting none (1.04 against 0.54 J/m²). The dipole is unchecked. Where two metals' barriers were calculated to differ by 0.65 eV or more, the measured difference was typically a third of that, so a ranking of metals is the calculation's, and may not hold in real contacts. The 25 electron barriers that were calculated at 0.6 eV or less, with 1.5 eV or more for holes, were 0.5 eV too low on average. About a fifth of the library was added after this comparison: most of its magnets, ordered alloys and semimetals, every crystal of over 24 atoms, and those with Pr, Nd or a noble gas. Eleven electron barriers with those metals, seven of them Cr's, were then 0.77 eV off, or 0.43 without Cr on BN, which was 2.2 eV too low. Three more were stopped unfinished.", "properties": {"electron barrier": {"bar": "missed, with an error in a change of substrate of 0.63 eV, against a bar of 0.40 and 1.31 for predicting no change", "least_change_taken_as_resolved": "0.65 eV"}, "hole barrier": {"bar": "missed, with an error in a change of substrate of 0.80 eV, against a bar of 0.40 and 1.71 for predicting no change", "least_change_taken_as_resolved": "0.8 eV"}}, "failed": {"a barrier's change between two metals on one substrate": "an error of 0.44 eV, against a bar of 0.40 and 0.38 for predicting no change", "work of separation": "an error in a change of 1.04 J/m², against a bar of 0.45 and 0.54 for predicting no change"}}, "warnings": ["HSE06 can miss a magnet's gap by over 1 eV. It makes those of iron(III)'s and chromium(III)'s oxides too wide, and those of manganese(II)'s compounds too narrow.", "Nothing tests how far the two crystals would react in time, or whether this interface could be grown. Other faces, endings or oxygen contents can give very different values."], "caution": "Some of these results are doubtful; see the notes after them.", "substrate": {"formula": "MnS", "space_group": "Fm-3m", "lattice_lengths_A": [5.145, 5.145, 5.145], "face": "(100)", "cells_in_the_ending": 1, "outer_planes_before_relaxing": "Mn₂S₂, Mn₂S₂ at 2.6 Å", "on_the_relaxed_bare_face": "each element's outermost atom lies at a depth of 0.0 Å for S and 0.2 Å for Mn", "space_group_note": "The group is that without the spins. The cell was relaxed in a magnetic order of lower symmetry.", "hse06_gap_eV": 2.82, "r2scan_rvv10_gap_without_spin_orbit_coupling_eV": 1.64, "spin_orbit_coupling_included": false, "bare_ionisation_energy_eV": 5.32, "bare_electron_affinity_eV": 2.5}, "film": {"formula": "Cu", "space_group": "Fm-3m", "lattice_lengths_A": [3.569, 3.569, 3.569], "face": "(100)", "cells_in_the_ending": 1, "outer_planes_before_relaxing": "Cu, Cu at 1.8 Å", "note": "The lattice lengths are the unstrained crystal's, and the bare levels the strained film's.", "bare_work_function_eV": 4.63}, "fit": "4 cells of Cu(100) on 1 of MnS(100), with [001] along [011], in 26.5 Å² and 56 atoms; the film is strained by +2.1% and +1.7% in the plane and −2.9% along its normal", "values": {"electron_barrier_eV": 1.08, "hole_barrier_eV": 1.74, "work_of_separation_J_per_m2": 1.34, "shortest_distance_across_A": 2.53, "interface_dipole_eV": 1.04}, "standard_errors": {}, "definitions": {"electron_barrier_eV": "The substrate's conduction edge less the Fermi level.", "hole_barrier_eV": "The Fermi level less the substrate's valence edge.", "work_of_separation_J_per_m2": "The energy to part the interface into two relaxed slabs, with the film still strained.", "shortest_distance_across_A": "The shortest distance between an atom of the substrate and one of the film.", "interface_dipole_eV": "How far joining raises the film's levels against the substrate's, from where a common vacuum level puts them."}, "search": ["the learned potential PET-MAD, with D3's dispersion, relaxed 32 placings, and has a work of separation of 1.34 J/m² for this one", "MnS ends, before relaxing and in one cell of its face, in Mn₂S₂, Mn₂S₂ at 2.6 Å", "the potential has no spin, and was given Mg in place of Mn"], "other_endings": [], "bonding": "shortest distance across 2.53 Å (Cu–S, the film's atom first); contacts within 1.17 times their covalent radii and 0.7 Å of both atoms' shortest: Cu–S 15.1 per nm² at 2.53–2.57 Å, Cu–Mn 15.1 per nm² at 2.64–2.67 Å", "magnetism": ["bulk MnS is antiferromagnetic, with 4.3 µB on Mn, which came lowest from 3 collinear starts in VASP's r²SCAN before it was relaxed, by 76 meV for each magnetic atom; longer and non-collinear orders weren't tried, and the real crystal's may differ", "in our DFT code's spheres, which differ from VASP's, its magnetic atoms nearest the interface have 4.2 µB on Mn, against 4.3 µB on Mn at the bare face; inside the slab they have 4.3 µB on Mn", "MnS's cells are counted as magnetic ones, and its slab's moments needn't cancel", "with spins started as in the bulk, the joined cell has 0.0 µB, and its parts 0.0"], "moments_of_the_structures_atoms_bohr_magnetons": [4.29, 0.03, -4.29, -0.03, 4.3, -0.01, -4.3, 0.01, 4.29, 0.0, -4.29, -0.0, 4.28, -0.0, -4.28, 0.0, 4.29, -0.0, -4.29, 0.0, 4.29, 0.0, -4.29, -0.0, 4.16, -0.02, -4.16, 0.02, -0.0, 0.0, -0.0, -0.0, 0.0, -0.0, 0.02, 0.0, -0.0, 0.0, 0.0, -0.0, 0.0, -0.02, -0.0, 0.0, -0.0, -0.0, 0.0, -0.0, 0.02, 0.0, -0.0, 0.0, 0.0, -0.0, 0.0, -0.02], "structure": {"cell_A": [[3.646, 0.0, 0.0], [0.0, 7.261, 0.0], [0.0, 0.0, 43.2]], "symbols": "Mn S Mn S Mn S Mn S Mn S Mn S Mn S Mn S Mn S Mn S Mn S Mn S Mn S Mn S Cu Cu Cu Cu Cu Cu Cu Cu Cu Cu Cu Cu Cu Cu Cu Cu Cu Cu Cu Cu Cu Cu Cu Cu Cu Cu Cu Cu", "substrate_atoms": 28, "positions_from_the_learned_potential_A": [[3.64, 3.57, 7.72], [1.82, 5.38, 7.53], [3.64, 7.2, 7.72], [1.82, 1.75, 7.53], [1.82, 5.38, 10.15], [3.65, 7.2, 10.23], [1.82, 1.75, 10.15], [3.65, 3.57, 10.24], [0.0, 7.2, 12.81], [1.82, 1.75, 12.81], [0.0, 3.57, 12.81], [1.82, 5.38, 12.81], [1.82, 1.77, 15.38], [0.0, 3.58, 15.38], [1.82, 5.4, 15.38], [0.0, 7.21, 15.38], [0.0, 3.6, 17.95], [1.82, 5.41, 17.95], [-0.0, 7.23, 17.95], [1.82, 1.78, 17.95], [1.83, 5.41, 20.52], [0.01, 7.23, 20.58], [1.83, 1.78, 20.52], [0.01, 3.6, 20.59], [0.0, 7.21, 23.09], [1.83, 1.77, 23.26], [0.0, 3.59, 23.09], [1.83, 5.4, 23.25], [0.97, 6.32, 35.67], [2.79, 6.32, 34.0], [0.97, 6.32, 32.27], [2.8, 6.32, 30.56], [0.98, 6.31, 28.87], [2.81, 6.34, 27.15], [0.98, 6.31, 25.44], [0.97, 2.69, 35.67], [2.79, 2.69, 34.0], [0.97, 2.69, 32.27], [2.8, 2.69, 30.56], [0.98, 2.68, 28.87], [2.81, 2.7, 27.15], [0.98, 2.68, 25.44], [2.79, 0.87, 35.67], [0.97, 0.87, 34.0], [2.8, 0.88, 32.27], [0.97, 0.88, 30.56], [2.79, 0.88, 28.87], [0.96, 0.86, 27.15], [2.78, 0.89, 25.45], [2.79, 4.5, 35.67], [0.97, 4.5, 34.0], [2.8, 4.51, 32.27], [0.97, 4.51, 30.56], [2.79, 4.52, 28.87], [0.96, 4.49, 27.15], [2.78, 4.51, 25.46]], "relaxed_positions_A": [[3.64, 3.57, 7.72], [1.82, 5.38, 7.53], [3.64, 7.2, 7.72], [1.82, 1.75, 7.53], [1.82, 5.38, 10.15], [3.65, 7.2, 10.23], [1.82, 1.75, 10.15], [3.65, 3.57, 10.24], [0.0, 7.2, 12.81], [1.82, 1.75, 12.81], [0.0, 3.57, 12.81], [1.82, 5.38, 12.81], [1.82, 1.77, 15.38], [0.0, 3.58, 15.38], [1.82, 5.4, 15.38], [0.0, 7.21, 15.38], [0.0, 3.6, 17.95], [1.82, 5.41, 17.95], [0.0, 7.23, 17.95], [1.82, 1.78, 17.95], [1.83, 5.4, 20.58], [0.01, 7.22, 20.55], [1.83, 1.77, 20.58], [0.01, 3.59, 20.55], [0.01, 7.24, 23.09], [1.83, 1.79, 23.21], [0.01, 3.61, 23.09], [1.83, 5.42, 23.2], [0.97, 6.32, 35.66], [2.79, 6.32, 33.99], [0.97, 6.32, 32.26], [2.79, 6.32, 30.56], [0.97, 6.31, 28.85], [2.8, 6.33, 27.12], [0.97, 6.32, 25.4], [0.97, 2.69, 35.66], [2.79, 2.69, 33.99], [0.97, 2.69, 32.26], [2.79, 2.69, 30.56], [0.97, 2.68, 28.85], [2.8, 2.7, 27.12], [0.97, 2.69, 25.4], [2.79, 0.87, 35.66], [0.97, 0.87, 33.99], [2.79, 0.88, 32.26], [0.97, 0.88, 30.56], [2.79, 0.88, 28.85], [0.96, 0.87, 27.12], [2.79, 0.88, 25.41], [2.79, 4.5, 35.66], [0.97, 4.51, 33.99], [2.79, 4.51, 32.26], [0.97, 4.51, 30.56], [2.79, 4.52, 28.85], [0.96, 4.5, 27.12], [2.79, 4.51, 25.42]], "largest_force_eV_per_A": 0.044}, "notes_on_the_results": {"known_limit": "Against measurements of liquid metals on crystals with a gap, this method's works of separation did worse than predicting no change. They are those of ideal, clean faces, and can be many times the measured ones, above all on diamond, SiC and nitrides. Our DFT code often warns that a k-mesh, which is shifted off Γ, lacks the crystal's symmetry. For 107 bulk crystals with that warning, the HSE06 gaps were within 0.1 eV of VASP's. Its effect on the slabs is untested. "}, "run_times": ["structure search with the learned potential PET-MAD and D3 (56 atoms): 76 s on 16 vCPUs (AMD EPYC).", "r²SCAN+rVV10 potentials and edges of a bulk crystal in our DFT code (4 atoms): 8 s on 16 vCPUs (AMD EPYC).", "HSE06 band edges of a bulk crystal in our DFT code (4 atoms): 10 s on 16 vCPUs (Intel Xeon).", "r²SCAN+rVV10 relaxation of a slab in our DFT code, 3 runs (28 to 56 atoms): 25 to 247 s each on 16 vCPUs (AMD EPYC).", "r²SCAN+rVV10 single point of a slab in our DFT code, 3 runs (28 to 56 atoms): 37 to 400 s each on 16 vCPUs (AMD EPYC)."]}